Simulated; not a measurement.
{"material": "P6₃/mmc BN(0001) on P-3m1 SnSe₂(0001)", "family": "junctions of semiconductors and insulators", "design": {"substrate": "SnSe2", "film": "BN", "fit": 1}, "method": "One abrupt interface between two stoichiometric slabs in vacuum, at 0 K, with the film strained to the substrate. Indices are on the axes of each space group's standard setting. Each crystal was relaxed beforehand in r²SCAN+rVV10 in VASP. The learned potential PET-MAD ranked its faces and endings, and with D3 chose the arrangement, and but for magnetic metals and some other magnets set the film's thinning and inner displacements and each slab's far face, which DFT holds as they are. r²SCAN+rVV10 in our DFT code (PAW, 480 eV, dipole correction) relaxed up to 6 Å on each side of the interface, and the same atoms of each slab alone, for up to three pairs of endings. The values are those of the pair with the highest work of separation less the cost of its two cuts, which is the potential's less what the bare slabs gain in DFT. Band edges are those of the unstrained bulk crystals in HSE06, plus any spin–orbit shift from r²SCAN in VASP, lined up by the atoms' potentials in each slab's middle, and followed to the interface along any field there.", "check_against_measurements": {"summary": "The valence offsets were compared with published measurements on 103 pairs, whatever face was measured, and the conduction offsets on 40, many of them derived from measured gaps. They were 0.91 and 0.93 eV off (root mean square). Half of the valence offsets were within 0.38 eV, but 19 missed by over 1 eV, and the worst by 3.9 eV. Sorted afterwards, those with a face that is said to be made neutral by a partly filled plane, or with a warning of a field, did no better than predicting no change, and those with a gap of over 6 eV were about 1.2 eV off. The work and the dipole are unchecked. About a fifth of the library was added after this comparison: most of its magnets, ordered alloys and semimetals, every crystal of over 24 atoms, and those with Pr, Nd or a noble gas.", "properties": {"valence offset": {"bar": "missed, with a mean error in a change of 0.92 eV, against a bar of 0.35 and 1.76 for predicting no change", "least_change_taken_as_resolved": "0.95 eV"}, "conduction offset": {"bar": "missed, with a mean error in a change of 0.70 eV, against a bar of 0.35 and 1.42 for predicting no change", "least_change_taken_as_resolved": "0.95 eV"}}}, "warnings": ["Nothing tests how far the two crystals would react in time, or whether this interface could be grown. Other faces, endings or oxygen contents can give very different values."], "substrate": {"formula": "SnSe2", "space_group": "P-3m1", "lattice_lengths_A": [3.835, 3.835, 6.22], "face": "(0001)", "cells_in_the_ending": 1, "outer_planes_before_relaxing": "Se, Sn at 1.6 Å", "on_the_relaxed_bare_face": "each element's outermost atom lies at a depth of 0.0 Å for Se and 1.6 Å for Sn", "hse06_gap_eV": 1.27, "r2scan_rvv10_gap_without_spin_orbit_coupling_eV": 0.89, "spin_orbit_coupling_included": true, "bare_ionisation_energy_eV": 6.46, "bare_electron_affinity_eV": 5.19}, "film": {"formula": "BN", "space_group": "P6_3/mmc", "lattice_lengths_A": [2.502, 2.502, 6.471], "face": "(0001)", "cells_in_the_ending": 1, "outer_planes_before_relaxing": "BN, BN at 3.2 Å", "on_the_relaxed_bare_face": "each element's outermost atom lies at a depth of 0.0 Å for N and 0.0 Å for B", "note": "The lattice lengths are the unstrained crystal's, and the bare levels the strained film's.", "hse06_gap_eV": 5.52, "r2scan_rvv10_gap_without_spin_orbit_coupling_eV": 4.72, "spin_orbit_coupling_included": false, "bare_ionisation_energy_eV": 6.66, "bare_electron_affinity_eV": 1.14}, "fit": "7 cells of BN(0001) on 3 of SnSe₂(0001), with [5-4-10] along [1-100], in 38.2 Å² and 120 atoms; the film is strained by +0.3% and +0.3% in the plane and +0.5% along its normal", "values": {"valence_offset_eV": -0.45, "conduction_offset_eV": 3.8, "work_of_separation_J_per_m2": 0.3, "shortest_distance_across_A": 3.4, "interface_dipole_eV": -0.25, "alignment": "straddling (type I), with the lower conduction edge in SnSe₂ and the higher valence edge in SnSe₂"}, "standard_errors": {}, "definitions": {"valence_offset_eV": "The film's valence edge less the substrate's.", "conduction_offset_eV": "The film's conduction edge less the substrate's.", "work_of_separation_J_per_m2": "The energy to part the interface into two relaxed slabs, with the film still strained.", "shortest_distance_across_A": "The shortest distance between an atom of the substrate and one of the film.", "interface_dipole_eV": "How far joining raises the film's levels against the substrate's, from where a common vacuum level puts them."}, "search": ["the learned potential PET-MAD, with D3's dispersion, relaxed 32 placings, and has a work of separation of 0.34 J/m² for this one", "SnSe₂ ends, before relaxing and in one cell of its face, in Se, Sn at 1.6 Å", "BN ends, before relaxing and in one cell of its face, in BN, BN at 3.2 Å"], "other_endings": [], "bonding": "shortest distance across 3.40 Å (B–Se, the film's atom first); contacts within 1.17 times their covalent radii and 0.7 Å of both atoms' shortest: none", "structure": {"cell_A": [[0.0, 6.642, 0.0], [-5.752, -3.321, 0.0], [0.0, 0.0, 56.0]], "symbols": "Se Sn Se Se Sn Se Se Sn Se Se Sn Se Se Sn Se Se Sn Se Se Sn Se Se Sn Se Se Sn Se Se Sn Se Se Sn Se Se Sn Se B N B N B N B N B N B N B N B N B N B N B N B N B N B N B N B N B N B N B N B N B N B N B N B N B N B N B N B N B N B N B N B N B N B N B N B N B N B N B N B N B N B N", "substrate_atoms": 36, "positions_from_the_learned_potential_A": [[-1.91, 1.11, 7.13], [-3.83, 0.0, 8.7], [-3.83, 2.22, 10.27], [-1.92, 1.11, 13.31], [-3.83, -0.0, 14.88], [-3.83, 2.21, 16.46], [-1.92, 1.11, 19.53], [-3.83, -0.0, 21.1], [-3.83, 2.21, 22.68], [-1.91, 1.1, 25.7], [-3.82, -0.01, 27.26], [-3.82, 2.2, 28.85], [-3.83, -2.21, 7.13], [-5.74, 3.32, 8.7], [-5.75, -1.1, 10.27], [-3.83, -2.21, 13.31], [0.0, 0.0, 14.88], [0.0, 2.21, 16.46], [-3.83, -2.21, 19.53], [0.0, 0.0, 21.1], [0.0, 2.21, 22.68], [-3.83, 4.42, 25.7], [-5.74, 3.31, 27.26], [-5.74, -1.12, 28.84], [-5.74, 1.11, 7.13], [-1.91, 3.32, 8.7], [-1.91, 5.54, 10.27], [0.0, 4.43, 13.31], [-1.92, 3.32, 14.88], [-1.92, 5.53, 16.46], [0.0, 4.43, 19.53], [-1.92, 3.32, 21.1], [-1.92, 5.53, 22.68], [-5.74, 1.1, 25.7], [-1.91, 3.31, 27.26], [-1.9, 5.52, 28.84], [-1.8, 5.21, 48.87], [-0.71, 6.16, 48.87], [-0.7, 6.17, 45.51], [-1.8, 5.22, 45.51], [-1.8, 5.23, 42.15], [-0.71, 6.18, 42.15], [-0.71, 6.18, 38.9], [-1.8, 5.23, 38.9], [-1.81, 5.22, 35.53], [-0.72, 6.17, 35.54], [-0.72, 6.18, 32.23], [-1.81, 5.24, 32.25], [-5.09, 2.37, 48.87], [-4.0, 3.32, 48.87], [-3.99, 3.33, 45.51], [-5.09, 2.38, 45.51], [-5.09, 2.38, 42.15], [-3.99, 3.33, 42.15], [-3.99, 3.33, 38.9], [-5.09, 2.38, 38.9], [-5.1, 2.38, 35.53], [-4.0, 3.33, 35.54], [-4.0, 3.34, 32.22], [-5.1, 2.39, 32.22], [-0.16, 3.32, 48.87], [-4.82, 0.94, 48.87], [-4.81, 0.95, 45.51], [-0.16, 3.33, 45.51], [-0.16, 3.33, 42.15], [-4.82, 0.96, 42.15], [-4.82, 0.96, 38.9], [-0.16, 3.33, 38.9], [-0.17, 3.33, 35.53], [-4.83, 0.95, 35.54], [-4.83, 0.97, 32.22], [-0.17, 3.34, 32.23], [-2.63, 2.84, 48.87], [-1.53, 3.79, 48.87], [-1.53, 3.8, 45.51], [-2.62, 2.85, 45.51], [-2.62, 2.86, 42.15], [-1.53, 3.8, 42.15], [-1.53, 3.8, 38.9], [-2.62, 2.86, 38.9], [-2.63, 2.85, 35.54], [-1.54, 3.8, 35.54], [-1.54, 3.81, 32.23], [-2.63, 2.86, 32.22], [-3.45, 0.47, 48.87], [-2.35, 1.42, 48.87], [-2.35, 1.43, 45.51], [-3.44, 0.48, 45.51], [-3.45, 0.48, 42.15], [-2.35, 1.43, 42.15], [-2.35, 1.43, 38.9], [-3.45, 0.48, 38.9], [-3.46, 0.48, 35.53], [-2.36, 1.43, 35.54], [-2.36, 1.44, 32.21], [-3.46, 0.49, 32.21], [-4.27, -1.9, 48.87], [-3.17, -0.95, 48.87], [-3.17, -0.94, 45.51], [-4.26, -1.89, 45.51], [-4.27, -1.89, 42.15], [-3.17, -0.94, 42.15], [-3.17, -0.94, 38.9], [-4.27, -1.89, 38.9], [-4.28, -1.89, 35.53], [-3.18, -0.94, 35.54], [-3.18, -0.93, 32.22], [-4.28, -1.88, 32.22], [-0.98, 0.94, 48.87], [-5.64, -1.43, 48.87], [-5.63, -1.42, 45.51], [-0.98, 0.95, 45.51], [-0.98, 0.96, 42.15], [-5.64, -1.41, 42.15], [-5.64, -1.41, 38.9], [-0.98, 0.96, 38.9], [-0.99, 0.95, 35.53], [-5.65, -1.42, 35.54], [-5.65, -1.41, 32.22], [-0.99, 0.97, 32.22]], "relaxed_positions_A": [[-1.91, 1.11, 7.13], [-3.83, 0.0, 8.7], [-3.83, 2.22, 10.27], [-1.92, 1.11, 13.31], [-3.83, 0.0, 14.88], [-3.83, 2.21, 16.46], [-1.92, 1.11, 19.53], [-3.83, 0.0, 21.1], [-3.83, 2.21, 22.68], [-1.91, 1.1, 25.7], [-3.82, -0.01, 27.27], [-3.82, 2.2, 28.85], [-3.83, -2.21, 7.13], [-5.74, 3.32, 8.7], [-5.75, -1.1, 10.27], [-3.83, -2.21, 13.31], [0.0, 0.0, 14.88], [0.0, 2.21, 16.46], [-3.83, -2.21, 19.53], [0.0, 0.0, 21.1], [0.0, 2.21, 22.68], [-3.82, 4.42, 25.7], [-5.74, 3.31, 27.27], [-5.74, -1.12, 28.85], [-5.74, 1.11, 7.13], [-1.91, 3.32, 8.7], [-1.91, 5.54, 10.27], [0.0, 4.43, 13.31], [-1.92, 3.32, 14.88], [-1.92, 5.53, 16.46], [0.0, 4.43, 19.53], [-1.92, 3.32, 21.1], [-1.92, 5.53, 22.68], [-5.74, 1.09, 25.7], [-1.91, 3.31, 27.28], [-1.91, 5.52, 28.85], [-1.81, 5.21, 48.73], [-0.72, 6.16, 48.73], [-0.71, 6.17, 45.37], [-1.81, 5.22, 45.37], [-1.81, 5.22, 42.01], [-0.72, 6.17, 42.01], [-0.72, 6.17, 38.76], [-1.81, 5.22, 38.76], [-1.81, 5.22, 35.53], [-0.72, 6.17, 35.53], [-0.72, 6.19, 32.25], [-1.82, 5.24, 32.27], [-5.1, 2.36, 48.73], [-4.0, 3.31, 48.73], [-4.0, 3.32, 45.37], [-5.09, 2.37, 45.37], [-5.1, 2.38, 42.01], [-4.0, 3.33, 42.01], [-4.0, 3.33, 38.76], [-5.1, 2.38, 38.76], [-5.1, 2.38, 35.53], [-4.0, 3.33, 35.53], [-4.01, 3.34, 32.24], [-5.1, 2.39, 32.24], [-0.17, 3.31, 48.73], [-4.83, 0.94, 48.73], [-4.82, 0.95, 45.37], [-0.16, 3.32, 45.37], [-0.17, 3.33, 42.01], [-4.82, 0.95, 42.01], [-4.82, 0.95, 38.76], [-0.17, 3.33, 38.76], [-0.17, 3.33, 35.53], [-4.83, 0.95, 35.53], [-4.83, 0.97, 32.24], [-0.17, 3.34, 32.25], [-2.63, 2.84, 48.73], [-1.54, 3.79, 48.73], [-1.53, 3.8, 45.37], [-2.63, 2.85, 45.37], [-2.63, 2.85, 42.01], [-1.54, 3.8, 42.01], [-1.54, 3.8, 38.76], [-2.63, 2.85, 38.76], [-2.63, 2.85, 35.53], [-1.54, 3.8, 35.53], [-1.54, 3.81, 32.26], [-2.64, 2.87, 32.24], [-3.46, 0.46, 48.73], [-2.36, 1.41, 48.73], [-2.36, 1.42, 45.37], [-3.45, 0.48, 45.37], [-3.45, 0.48, 42.01], [-2.36, 1.43, 42.01], [-2.36, 1.43, 38.76], [-3.45, 0.48, 38.76], [-3.46, 0.48, 35.53], [-2.36, 1.43, 35.53], [-2.36, 1.44, 32.23], [-3.46, 0.49, 32.23], [-4.28, -1.91, 48.73], [-3.18, -0.96, 48.73], [-3.18, -0.95, 45.37], [-4.27, -1.9, 45.37], [-4.28, -1.89, 42.01], [-3.18, -0.94, 42.01], [-3.18, -0.94, 38.76], [-4.28, -1.89, 38.76], [-4.28, -1.89, 35.53], [-3.18, -0.94, 35.53], [-3.18, -0.93, 32.25], [-4.28, -1.88, 32.23], [-0.99, 0.94, 48.73], [-5.65, -1.43, 48.73], [-5.64, -1.42, 45.37], [-0.99, 0.95, 45.37], [-0.99, 0.95, 42.01], [-5.65, -1.42, 42.01], [-5.65, -1.42, 38.76], [-0.99, 0.95, 38.76], [-0.99, 0.95, 35.53], [-5.65, -1.42, 35.53], [-5.65, -1.4, 32.23], [-0.99, 0.97, 32.23]], "largest_force_eV_per_A": 0.028}, "run_times": ["structure search with the learned potential PET-MAD and D3 (120 atoms): 443 s on 16 vCPUs (AMD EPYC).", "r²SCAN+rVV10 potentials and edges of a bulk crystal in our DFT code, 2 runs (3 to 4 atoms): 3 to 5 s each on 16 vCPUs (AMD EPYC, Intel Xeon).", "HSE06 band edges of a bulk crystal in our DFT code, 2 runs (3 to 4 atoms): 4 to 6 s each on 16 vCPUs (AMD EPYC).", "r²SCAN+rVV10 relaxation of a slab in our DFT code, 3 runs (36 to 120 atoms): 45 to 289 s each on 16 vCPUs (AMD EPYC).", "r²SCAN+rVV10 single point of a slab in our DFT code, 3 runs (36 to 120 atoms): 24 to 107 s each on 16 vCPUs (AMD EPYC)."]}